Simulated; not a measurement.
{"formula": "YRhTeO6", "space_group": "P-31c", "property": "lattice thermal conductivity", "of": {"temperature_K": 600}, "method": {"name": "the phonons' Boltzmann equation with three-phonon, four-phonon and isotope scattering, and wave-like tunnelling between branches, on forces from r²SCAN", "program": "The DFT code, phono3py 4.13 and FourPhonon 1.3, with our own scripts for the force constants", "known_error": "In our test of r²SCAN near 300 K on 44 crystals that are bonded in three dimensions, it lay typically 13% above single crystals' measured values and 50% above polycrystals', and one in ten was off by a factor of 2."}, "notes": ["The crystal is taken as perfectly ordered, and any mixing of its elements on one kind of site, as in a solid solution, would usually lower the conductivity, and greatly if their masses differ widely.", "The conductivity is a mean over directions, for the perfect lattice as it is at 0 K, whether or not that survives to this temperature.", "The force constants were fitted to the forces in 78 randomly displaced supercells, with Born charges found by perturbation theory with r²SCAN.", "The strongest bonds set the cubic forces' share, which says little of a loosely held atom.", "The carriers' medians are weighted by the heat that each mode carries, and that of the free path needn't be the product of the other two. These medians follow whichever modes still carry the heat, so more scattering can raise them.", "Branches are counted from the lowest at each wavevector.", "The phonons' mesh has 405 wavevectors, and a listed mode's share of the heat is that of all its equivalent wavevectors together. The modes nearest Γ also stand for the longer waves that the mesh misses, so their shares, and those of the lowest frequencies, depend on the mesh.", "Tunnelling between branches is in the conductivity, and is left out of the shares of the heat and of the medians.", "Wavevectors q are in the reciprocal axes of the conventional cell.", "The values leave out spin–orbit coupling.", "The remaining notes are on the crystal's structure and ground state.", "In our tests on compounds of Rh, Ir, Pd, Pt or Au with oxygen or a halogen, the gap in r²SCAN was typically 30 to 50% narrower than HSE06's, which may itself be too wide."], "structure": {"cell": {"a": 5.188, "c": 9.68}, "sites": [["Y", "2b", 0, 0, 0], ["Rh", "2c", "1/3", "2/3", 0.25], ["Te", "2d", "2/3", "1/3", 0.25], ["O", "12i", 0.0137, 0.3637, 0.6392]], "relaxed_in": "r²SCAN", "starting_structure": "a guess, made by putting other elements into another crystal's structure, and relaxing or resizing it with learned potentials"}, "values": {"conductivity_W_per_m_K": 6.5, "conductivity_by_axis_W_per_m_K": {"a": 7.5, "b": 7.5, "c": 4.6}, "isotopically_pure_conductivity_W_per_m_K": 6.5, "conductivity_in_100_nm_grains_W_per_m_K": 4.7, "conductivity_by_axis_within_one_100_nm_grain_W_per_m_K": {"a": 5.4, "b": 5.4, "c": 3.5}, "frequency_below_which_heat_is_carried_in_100_nm_grains_cm-1": {"50%": 92, "90%": 234}, "percent_of_heat_by_the_lowest_three_branches_in_100_nm_grains": 53, "lattice_thermal_diffusivity_mm2_per_s": 2.1, "isochoric_heat_capacity_MJ_per_m3_K": 3.03, "heat_carriers": {"median_free_path_nm": 24, "median_speed_km_per_s": 3.1, "median_lifetime_ps": 7.1, "percent_of_heat_capacity_that_carries_half_the_heat": 1.1}, "frequency_below_which_heat_is_carried_cm-1": {"50%": 75, "90%": 190}, "percent_of_heat_by_frequency_cm-1": {"0 to 50": 19, "50 to 100": 48, "100 to 150": 17, "150 to 200": 7, "200 to 250": 3, "250 to 300": 1, "over 300": 5}, "percent_of_heat_by_branch": {"1": 23, "2": 16, "3": 24, "4": 6, "5": 10, "6": 4, "7 to 54": 17}, "modes_that_carry_the_most_heat": [{"branch": 3, "at": "q = (1/9, 0, 0)", "equivalent_wavevectors": 6, "frequency_cm-1": 57, "speed_km_per_s": 6.8, "lifetime_ps": 26, "percent_of_heat": 10.1}, {"branch": 1, "at": "q = (1/9, 0, 1/5)", "equivalent_wavevectors": 12, "frequency_cm-1": 33, "speed_km_per_s": 3.2, "lifetime_ps": 38, "percent_of_heat": 5.3}, {"branch": 3, "at": "q = (1/9, 0, 1/5)", "equivalent_wavevectors": 12, "frequency_cm-1": 70, "speed_km_per_s": 6.2, "lifetime_ps": 9.0, "percent_of_heat": 4.7}, {"branch": 1, "at": "q = (1/9, 0, 0)", "equivalent_wavevectors": 6, "frequency_cm-1": 27, "speed_km_per_s": 3.1, "lifetime_ps": 43, "percent_of_heat": 3.5}, {"branch": 2, "at": "q = (1/9, 0, 1/5)", "equivalent_wavevectors": 12, "frequency_cm-1": 37, "speed_km_per_s": 3.6, "lifetime_ps": 16, "percent_of_heat": 3.0}, {"branch": 3, "at": "q = (0, 0, 1/5)", "equivalent_wavevectors": 2, "frequency_cm-1": 37, "speed_km_per_s": 5.3, "lifetime_ps": 30, "percent_of_heat": 2.1}, {"branch": 1, "at": "q = (1/9, 0, 2/5)", "equivalent_wavevectors": 12, "frequency_cm-1": 48, "speed_km_per_s": 2.9, "lifetime_ps": 19, "percent_of_heat": 1.8}, {"branch": 2, "at": "q = (1/9, 0, 0)", "equivalent_wavevectors": 6, "frequency_cm-1": 32, "speed_km_per_s": 3.9, "lifetime_ps": 14, "percent_of_heat": 1.7}], "heat_capacity_weighted_anharmonic_linewidth_percent_of_frequency": 1.6, "cubic_forces_at_classical_thermal_displacements_percent_of_harmonic": 18, "four_phonon_percent_of_heat_carrying_phonons_scattering": 6, "tunnelling_percent_of_conductivity": 6}, "ground_state": {"method": "r²SCAN", "program": "dft", "energy_above_hull_meV_per_atom": 0, "magnetic_order": "none"}, "notes_on_the_results": {"notes": ["The conductivity would be 6% higher without four-phonon scattering, and 1% higher in the relaxation-time approximation.", "Our own correction for the longest sound waves, which phono3py's mesh samples poorly, gives 13% of the conductivity.", "The grains' walls are taken to scatter every phonon. The conductivity in grains includes 0.40 W/(m K) of tunnelling, which was calculated again with the walls' scattering added to the modes' widths. The values by axis within one grain include tunnelling.", "Tunnelling isn't calculated again for the mean values without four-phonon scattering and with one isotope of each element, but is held at 0.39 W/(m K).", "By the fitted force constants, the lowest optical mode at Γ is 99 cm⁻¹, moving the atoms mostly perpendicular to c, with 39% of its kinetic energy on Te, 34% on Rh and 27% on O; and the lowest mode of the waves that double the cell, at A, is 61 cm⁻¹, moving the atoms mostly perpendicular to c, with 32% of its kinetic energy on Te, 26% on Rh, 23% on O and 19% on Y. A mode can be low because its atoms are heavy, so these shares needn't show which atom is held most loosely.", "A separate calculation of its harmonic spectrum, by frozen waves, found no imaginary mode at its own wavevectors."]}, "run_times": {"this_property": ["Drawing of randomly displaced supercells: 2 s on 4 vCPUs (AMD EPYC).", "r²SCAN single point, 76 runs: from 7 s (54 atoms, 2×2×2 k-mesh) to 19 s (90 atoms, 2×2×2 k-mesh) on 16 vCPUs (AMD EPYC), summing to 15 min.", "r²SCAN single point, 6 runs (54 atoms, 6 k-points): 17 to 19 s each on 4 vCPUs (AMD EPYC), summing to 1.8 min.", "r²SCAN DFPT permittivity and Born charges with their ground state (18 atoms, 75 k-points, further k-points of its own for the field's response): 15 s on 16 vCPUs (AMD EPYC).", "phono3py and FourPhonon, phonon Boltzmann transport with three-phonon scattering and randomly sampled four-phonon processes, after a fit of force constants to given forces (18 atoms, 405 three-phonon q-points): 3.5 min on 16 vCPUs (AMD EPYC).", "Together these used 5.1 vCPU-hours."]}}